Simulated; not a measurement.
{"formula": "LaGa2Al", "space_group": "C2/m", "property": "plasma frequency and Fermi velocity", "method": {"name": "r²SCAN", "program": "The DFT code and BoltzTraP2 26.3.1", "known_error": "In our tests on 28 metals, its plasma frequencies missed the measured ones by 13% in the median and were mostly too high, most of all in the magnets Fe and FeSn, at 1.7 and 2.6 times the measured."}, "notes": ["BoltzTraP2 interpolated the bands from 7591 irreducible k-points. The sums over the Fermi surface are at 300 K, without spin–orbit coupling. The plasma frequency is Drude's, unscreened. All electrons are taken to have one mean free path λ, which isn't calculated. Correlations that make electrons heavier are left out."], "values": {"plasma_frequency_eV": 2.6, "rms_fermi_velocity_1e5_m_per_s": 6.02, "resistivity_times_mean_free_path_1e-16_ohm_m2": 46.3, "lowest_plasma_frequency_eV": 2.19, "highest_plasma_frequency_eV": 2.87, "resistivity_times_mean_free_path_along_best_axis_1e-16_ohm_m2": 40.2, "resistivity_times_mean_free_path_along_worst_axis_1e-16_ohm_m2": 61.1}, "structure": {"cell": {"a": 11.707, "b": 4.265, "c": 7.286, "beta": 107}, "sites": [["La", "4i", 0.109, 0, 0.2947], ["Ga", "4i", 0.3955, 0, 0.3916], ["Ga", "4i", 0.4032, 0, 0.0409], ["Al", "4i", 0.1859, 0, 0.8201]], "relaxed_in": "r²SCAN", "starting_structure": "a guess, made by putting other elements into another crystal's structure, and relaxing or resizing it with learned potentials"}, "ground_state": {"method": "r²SCAN", "program": "dft", "energy_above_hull_meV_per_atom": 0, "magnetic_order": "none"}, "notes_on_the_results": {"notes": ["The plasma frequency is 2.87 eV along b, 2.68 at 22° from [10−1] and 2.19 at 5° from [101], with a root mean square of 2.60. On their own k-mesh, these sums have 0.15 states per eV and atom at the Fermi level.", "The resistivity times λ is 40.2 × 10⁻¹⁶ Ω m² along b, 42.5 at 22° from [10−1] and 61.1 at 5° from [101], with a harmonic mean of 46.3."]}, "run_times": {"this_property": ["r²SCAN single point with band energies, 4 runs (8 atoms, 288 k-points): from 11 s (bands at 137 k-points) to 23 s (bands at 853 k-points) on 16 vCPUs (AMD EPYC), summing to 62 s.", "BoltzTraP2, band interpolation and Boltzmann transport, 4 runs (8 atoms, 4 bands): from 4 s (349 irreducible k-points) to 44 s (2,658 irreducible k-points) on 4 vCPUs (AMD EPYC), summing to 59 s.", "BoltzTraP2, band interpolation and Boltzmann transport (8 atoms, 4 bands, 7,591 irreducible k-points): 2.4 min on 32 vCPUs (AMD EPYC).", "r²SCAN single point with band energies, 7 runs (8 atoms, 288 k-points): from 11 s (bands at 320 k-points) to 43 s (bands at 2,530 k-points) on 16 vCPUs (AMD EPYC), summing to 3.3 min.", "Together these used 2.5 vCPU-hours."]}}